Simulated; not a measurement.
{"series": "Diffusion of F along grain boundaries of W (bcc)", "what_changes": "the boundary", "about": "These values are gathered from the members' own records, and the series may have further members that aren't given here. A pair of members is compared in the methods that have both. The methods disagree on it if two put it in opposite orders, each by more than any stated margin, and it's otherwise too close to tell if one is within that margin. Signs are counted likewise. A percentage is null where the mean size is within the margin. Agreement between methods doesn't show that they're right.", "quantities": [{"quantity": "activation energy in the easiest direction, in eV", "methods_and_checks": ["r²SCAN forms and saddles in the DFT code, from a learned potential's search, with the other methods as single points on those structures, scaled to their own lattices. They're at 0 K, with one defect in a small periodic cell. Each activation energy counts from the lowest state in its own cell, so a boundary that binds the mover can have a higher one than the crystal and still carry more. H, B, C, N and O were made to travel only as interstitials. This sort missed its lab check, of activation energies in metals. Differences between guests in one metal were off by 0.41 eV, or 148% of their measured size. Differences between metals' self-diffusion were off by 0.50 eV, or 54% of their measured size. Most guests' measurements are of the triple product, which includes segregation, and were compared with the route's top over the guest in the perfect crystal. The median of three of our higher-energy boundaries stood for a polycrystal. Each was taken in its easiest direction, though a real polycrystal needs the harder ones too."], "members": [{"member": "Σ3 (112)[1-10] symmetric tilt boundary", "r²SCAN": 1.17, "PBEsol": 1.22, "RPBE": 1.27}, {"member": "Σ3 (110) twist boundary", "r²SCAN": 1.05, "PBEsol": 1.15, "RPBE": 1.26}, {"member": "Σ5 (310)[001] symmetric tilt boundary", "r²SCAN": 0.6, "PBEsol": 0.61, "RPBE": 0.56}, {"member": "Σ13 (510)[001] symmetric tilt boundary", "r²SCAN": 0.72, "PBEsol": 0.63, "RPBE": 0.68}, {"member": "Σ7 (321)[-111] symmetric tilt boundary", "r²SCAN": 0.41, "PBEsol": 0.41, "RPBE": 0.37}, {"member": "Σ13 (431)[-111] symmetric tilt boundary", "r²SCAN": 0.64, "PBEsol": 0.61, "RPBE": 0.59}, {"member": "Σ11 (332)[1-10] symmetric tilt boundary", "r²SCAN": 1.06, "PBEsol": 0.96, "RPBE": 0.93}, {"member": "Σ3 (111)[1-10] symmetric tilt boundary", "r²SCAN": 0.55, "PBEsol": 0.66, "RPBE": 0.46}, {"member": "Σ11 (113)[1-10] symmetric tilt boundary", "r²SCAN": 0.67, "PBEsol": 0.67, "RPBE": 0.68}, {"member": "Σ9 (114)[1-10] symmetric tilt boundary", "r²SCAN": 0.92, "PBEsol": 0.87, "RPBE": 0.88}, {"member": "Σ19 (116)[1-10] symmetric tilt boundary", "note": "For F in place of W, with one W vacancy, at the boundary: in this narrow cell it can travel through its periodic image, by a closed row of displaced atoms or by leaving a part of itself behind, which is no lone defect's route. Such forms, and the hops whose proposed paths do so, were set aside. ", "r²SCAN": 0.8, "PBEsol": 0.83, "RPBE": 0.83}, {"member": "Σ17 (530)[001] symmetric tilt boundary", "r²SCAN": 0.6, "PBEsol": 0.62, "RPBE": 0.62}, {"member": "Σ5 (210)[001] symmetric tilt boundary", "r²SCAN": 0.81, "PBEsol": 0.78, "RPBE": 0.85}, {"member": "Σ9 (221)[1-10] symmetric tilt boundary", "note": "For F as an interstitial, at the boundary: in this narrow cell it can travel through its periodic image, by a closed row of displaced atoms or by leaving a part of itself behind, which is no lone defect's route. Such forms, and the hops whose proposed paths do so, were set aside. ", "r²SCAN": 1.7, "PBEsol": 1.66, "RPBE": 1.77}, {"member": "Σ5 (001) twist boundary", "r²SCAN": 0.82, "PBEsol": 0.81, "RPBE": 0.78}], "agreement": {"margin": 0.05, "all methods": {"on_each_member's_sign": {"agree": 15, "disagree": 0}, "on_each_pair's_order": {"agree": 83, "disagree": 0, "too_close_to_tell": 22}}, "PBEsol against r²SCAN": {"on_each_member's_sign": {"agree": 15, "disagree": 0}, "on_each_pair's_order": {"agree": 86, "disagree": 0, "too_close_to_tell": 19}, "mean_difference": -0.002, "mean_absolute_difference_as_percent_of_the_mean_size": 5.4, "mean_absolute_difference_in_changes_between_members_as_percent_of_their_mean_size": 20.1}, "RPBE against r²SCAN": {"on_each_member's_sign": {"agree": 15, "disagree": 0}, "on_each_pair's_order": {"agree": 90, "disagree": 0, "too_close_to_tell": 15}, "mean_difference": 0.000667, "mean_absolute_difference_as_percent_of_the_mean_size": 7.6, "mean_absolute_difference_in_changes_between_members_as_percent_of_their_mean_size": 26.7}}}, {"quantity": "segregation energy of the lowest state, in eV (negative where it's bound)", "methods_and_checks": ["r²SCAN forms and saddles in the DFT code, from a learned potential's search, with the other methods as single points on those structures, scaled to their own lattices. They're at 0 K, with one defect in a small periodic cell. Each activation energy counts from the lowest state in its own cell, so a boundary that binds the mover can have a higher one than the crystal and still carry more. H, B, C, N and O were made to travel only as interstitials. This sort missed its lab check, of activation energies in metals. Differences between guests in one metal were off by 0.41 eV, or 148% of their measured size. Differences between metals' self-diffusion were off by 0.50 eV, or 54% of their measured size. Most guests' measurements are of the triple product, which includes segregation, and were compared with the route's top over the guest in the perfect crystal. The median of three of our higher-energy boundaries stood for a polycrystal. Each was taken in its easiest direction, though a real polycrystal needs the harder ones too."], "members": [{"member": "Σ3 (112)[1-10] symmetric tilt boundary", "r²SCAN": -1.15, "PBEsol": -1.01, "RPBE": -1.04}, {"member": "Σ3 (110) twist boundary", "r²SCAN": -1.1, "PBEsol": -1.01, "RPBE": -1.02}, {"member": "Σ5 (310)[001] symmetric tilt boundary", "r²SCAN": -2.91, "PBEsol": -2.77, "RPBE": -2.56}, {"member": "Σ13 (510)[001] symmetric tilt boundary", "r²SCAN": -3.71, "PBEsol": -3.45, "RPBE": -3.36}, {"member": "Σ7 (321)[-111] symmetric tilt boundary", "r²SCAN": -3.27, "PBEsol": -3.07, "RPBE": -2.89}, {"member": "Σ13 (431)[-111] symmetric tilt boundary", "r²SCAN": -2.99, "PBEsol": -2.79, "RPBE": -2.62}, {"member": "Σ11 (332)[1-10] symmetric tilt boundary", "r²SCAN": -3.09, "PBEsol": -2.88, "RPBE": -2.71}, {"member": "Σ3 (111)[1-10] symmetric tilt boundary", "r²SCAN": -3.05, "PBEsol": -2.79, "RPBE": -2.59}, {"member": "Σ11 (113)[1-10] symmetric tilt boundary", "r²SCAN": -3.56, "PBEsol": -3.31, "RPBE": -3.2}, {"member": "Σ9 (114)[1-10] symmetric tilt boundary", "r²SCAN": -3.48, "PBEsol": -3.26, "RPBE": -3.12}, {"member": "Σ19 (116)[1-10] symmetric tilt boundary", "note": "For F in place of W, with one W vacancy, at the boundary: in this narrow cell it can travel through its periodic image, by a closed row of displaced atoms or by leaving a part of itself behind, which is no lone defect's route. Such forms, and the hops whose proposed paths do so, were set aside. ", "r²SCAN": -3.92, "PBEsol": -3.75, "RPBE": -3.6}, {"member": "Σ17 (530)[001] symmetric tilt boundary", "r²SCAN": -3.09, "PBEsol": -2.83, "RPBE": -2.79}, {"member": "Σ5 (210)[001] symmetric tilt boundary", "r²SCAN": -3.45, "PBEsol": -3.17, "RPBE": -3.14}, {"member": "Σ9 (221)[1-10] symmetric tilt boundary", "note": "For F as an interstitial, at the boundary: in this narrow cell it can travel through its periodic image, by a closed row of displaced atoms or by leaving a part of itself behind, which is no lone defect's route. Such forms, and the hops whose proposed paths do so, were set aside. ", "r²SCAN": -3.68, "PBEsol": -3.48, "RPBE": -3.4}, {"member": "Σ5 (001) twist boundary", "r²SCAN": -3.2, "PBEsol": -2.93, "RPBE": -2.77}], "agreement": {"margin": 0.05, "all methods": {"on_each_member's_sign": {"agree": 15, "disagree": 0}, "on_each_pair's_order": {"agree": 92, "disagree": 0, "too_close_to_tell": 13}}, "PBEsol against r²SCAN": {"on_each_member's_sign": {"agree": 15, "disagree": 0}, "on_each_pair's_order": {"agree": 93, "disagree": 0, "too_close_to_tell": 12}, "mean_difference": 0.21, "mean_absolute_difference_as_percent_of_the_mean_size": 6.9, "mean_absolute_difference_in_changes_between_members_as_percent_of_their_mean_size": 7.8}, "RPBE against r²SCAN": {"on_each_member's_sign": {"agree": 15, "disagree": 0}, "on_each_pair's_order": {"agree": 96, "disagree": 0, "too_close_to_tell": 9}, "mean_difference": 0.323, "mean_absolute_difference_as_percent_of_the_mean_size": 10.6, "mean_absolute_difference_in_changes_between_members_as_percent_of_their_mean_size": 13.1}}}, {"quantity": "activation energy in the easiest direction less the perfect crystal's, in eV", "methods_and_checks": ["r²SCAN forms and saddles in the DFT code, from a learned potential's search, with the other methods as single points on those structures, scaled to their own lattices. They're at 0 K, with one defect in a small periodic cell. Each activation energy counts from the lowest state in its own cell, so a boundary that binds the mover can have a higher one than the crystal and still carry more. H, B, C, N and O were made to travel only as interstitials. This sort missed its lab check, of activation energies in metals. Differences between guests in one metal were off by 0.41 eV, or 148% of their measured size. Differences between metals' self-diffusion were off by 0.50 eV, or 54% of their measured size. Most guests' measurements are of the triple product, which includes segregation, and were compared with the route's top over the guest in the perfect crystal. The median of three of our higher-energy boundaries stood for a polycrystal. Each was taken in its easiest direction, though a real polycrystal needs the harder ones too."], "members": [{"member": "Σ3 (112)[1-10] symmetric tilt boundary", "r²SCAN": 0.22, "PBEsol": 0.18, "RPBE": 0.13}, {"member": "Σ3 (110) twist boundary", "r²SCAN": 0.09, "PBEsol": 0.1, "RPBE": 0.12}, {"member": "Σ5 (310)[001] symmetric tilt boundary", "r²SCAN": -0.35, "PBEsol": -0.43, "RPBE": -0.58}, {"member": "Σ13 (510)[001] symmetric tilt boundary", "r²SCAN": -0.24, "PBEsol": -0.41, "RPBE": -0.46}, {"member": "Σ7 (321)[-111] symmetric tilt boundary", "r²SCAN": -0.54, "PBEsol": -0.63, "RPBE": -0.77}, {"member": "Σ13 (431)[-111] symmetric tilt boundary", "r²SCAN": -0.32, "PBEsol": -0.43, "RPBE": -0.55}, {"member": "Σ11 (332)[1-10] symmetric tilt boundary", "r²SCAN": 0.11, "PBEsol": -0.08, "RPBE": -0.21}, {"member": "Σ3 (111)[1-10] symmetric tilt boundary", "r²SCAN": -0.41, "PBEsol": -0.38, "RPBE": -0.68}, {"member": "Σ11 (113)[1-10] symmetric tilt boundary", "r²SCAN": -0.28, "PBEsol": -0.37, "RPBE": -0.46}, {"member": "Σ9 (114)[1-10] symmetric tilt boundary", "r²SCAN": -0.03, "PBEsol": -0.18, "RPBE": -0.26}, {"member": "Σ19 (116)[1-10] symmetric tilt boundary", "note": "For F in place of W, with one W vacancy, at the boundary: in this narrow cell it can travel through its periodic image, by a closed row of displaced atoms or by leaving a part of itself behind, which is no lone defect's route. Such forms, and the hops whose proposed paths do so, were set aside. ", "r²SCAN": -0.16, "PBEsol": -0.21, "RPBE": -0.31}, {"member": "Σ17 (530)[001] symmetric tilt boundary", "r²SCAN": -0.36, "PBEsol": -0.42, "RPBE": -0.52}, {"member": "Σ5 (210)[001] symmetric tilt boundary", "r²SCAN": -0.15, "PBEsol": -0.26, "RPBE": -0.29}, {"member": "Σ9 (221)[1-10] symmetric tilt boundary", "note": "For F as an interstitial, at the boundary: in this narrow cell it can travel through its periodic image, by a closed row of displaced atoms or by leaving a part of itself behind, which is no lone defect's route. Such forms, and the hops whose proposed paths do so, were set aside. ", "r²SCAN": 0.74, "PBEsol": 0.62, "RPBE": 0.63}, {"member": "Σ5 (001) twist boundary", "r²SCAN": -0.14, "PBEsol": -0.23, "RPBE": -0.36}], "agreement": {"margin": 0.05, "all methods": {"on_each_member's_sign": {"agree": 13, "disagree": 1, "too_close_to_tell": 1}, "on_each_pair's_order": {"agree": 82, "disagree": 0, "too_close_to_tell": 23}}, "PBEsol against r²SCAN": {"on_each_member's_sign": {"agree": 13, "disagree": 1, "too_close_to_tell": 1}, "on_each_pair's_order": {"agree": 85, "disagree": 0, "too_close_to_tell": 20}, "mean_difference": -0.0873, "mean_absolute_difference_as_percent_of_the_mean_size": 33.6, "mean_absolute_difference_in_changes_between_members_as_percent_of_their_mean_size": 20.2}, "RPBE against r²SCAN": {"on_each_member's_sign": {"agree": 13, "disagree": 1, "too_close_to_tell": 1}, "on_each_pair's_order": {"agree": 91, "disagree": 0, "too_close_to_tell": 14}, "mean_difference": -0.183, "mean_absolute_difference_as_percent_of_the_mean_size": 67.9, "mean_absolute_difference_in_changes_between_members_as_percent_of_their_mean_size": 27.1}}}, {"quantity": "activation energy of that mover's dilute flux in the easiest direction less the perfect crystal's, in eV (with the segregation energy counted)", "methods_and_checks": ["r²SCAN forms and saddles in the DFT code, from a learned potential's search, with the other methods as single points on those structures, scaled to their own lattices. They're at 0 K, with one defect in a small periodic cell. Each activation energy counts from the lowest state in its own cell, so a boundary that binds the mover can have a higher one than the crystal and still carry more. H, B, C, N and O were made to travel only as interstitials. This sort missed its lab check, of activation energies in metals. Differences between guests in one metal were off by 0.41 eV, or 148% of their measured size. Differences between metals' self-diffusion were off by 0.50 eV, or 54% of their measured size. Most guests' measurements are of the triple product, which includes segregation, and were compared with the route's top over the guest in the perfect crystal. The median of three of our higher-energy boundaries stood for a polycrystal. Each was taken in its easiest direction, though a real polycrystal needs the harder ones too."], "members": [{"member": "Σ3 (112)[1-10] symmetric tilt boundary", "r²SCAN": -0.93, "PBEsol": -0.84, "RPBE": -0.91}, {"member": "Σ3 (110) twist boundary", "r²SCAN": -1.01, "PBEsol": -0.91, "RPBE": -0.9}, {"member": "Σ5 (310)[001] symmetric tilt boundary", "r²SCAN": -3.26, "PBEsol": -3.2, "RPBE": -3.14}, {"member": "Σ13 (510)[001] symmetric tilt boundary", "r²SCAN": -3.94, "PBEsol": -3.87, "RPBE": -3.82}, {"member": "Σ7 (321)[-111] symmetric tilt boundary", "r²SCAN": -3.81, "PBEsol": -3.7, "RPBE": -3.66}, {"member": "Σ13 (431)[-111] symmetric tilt boundary", "r²SCAN": -3.31, "PBEsol": -3.22, "RPBE": -3.16}, {"member": "Σ11 (332)[1-10] symmetric tilt boundary", "r²SCAN": -2.98, "PBEsol": -2.97, "RPBE": -2.92}, {"member": "Σ3 (111)[1-10] symmetric tilt boundary", "r²SCAN": -3.46, "PBEsol": -3.17, "RPBE": -3.27}, {"member": "Σ11 (113)[1-10] symmetric tilt boundary", "r²SCAN": -3.84, "PBEsol": -3.68, "RPBE": -3.66}, {"member": "Σ9 (114)[1-10] symmetric tilt boundary", "r²SCAN": -3.51, "PBEsol": -3.44, "RPBE": -3.38}, {"member": "Σ19 (116)[1-10] symmetric tilt boundary", "note": "For F in place of W, with one W vacancy, at the boundary: in this narrow cell it can travel through its periodic image, by a closed row of displaced atoms or by leaving a part of itself behind, which is no lone defect's route. Such forms, and the hops whose proposed paths do so, were set aside. ", "r²SCAN": -4.08, "PBEsol": -3.95, "RPBE": -3.91}, {"member": "Σ17 (530)[001] symmetric tilt boundary", "r²SCAN": -3.45, "PBEsol": -3.25, "RPBE": -3.32}, {"member": "Σ5 (210)[001] symmetric tilt boundary", "r²SCAN": -3.59, "PBEsol": -3.43, "RPBE": -3.43}, {"member": "Σ9 (221)[1-10] symmetric tilt boundary", "note": "For F as an interstitial, at the boundary: in this narrow cell it can travel through its periodic image, by a closed row of displaced atoms or by leaving a part of itself behind, which is no lone defect's route. Such forms, and the hops whose proposed paths do so, were set aside. ", "r²SCAN": -2.94, "PBEsol": -2.86, "RPBE": -2.77}, {"member": "Σ5 (001) twist boundary", "r²SCAN": -3.34, "PBEsol": -3.15, "RPBE": -3.13}], "agreement": {"margin": 0.05, "all methods": {"on_each_member's_sign": {"agree": 15, "disagree": 0}, "on_each_pair's_order": {"agree": 91, "disagree": 0, "too_close_to_tell": 14}}, "PBEsol against r²SCAN": {"on_each_member's_sign": {"agree": 15, "disagree": 0}, "on_each_pair's_order": {"agree": 92, "disagree": 0, "too_close_to_tell": 13}, "mean_difference": 0.121, "mean_absolute_difference_as_percent_of_the_mean_size": 3.8, "mean_absolute_difference_in_changes_between_members_as_percent_of_their_mean_size": 8.4}, "RPBE against r²SCAN": {"on_each_member's_sign": {"agree": 15, "disagree": 0}, "on_each_pair's_order": {"agree": 96, "disagree": 0, "too_close_to_tell": 9}, "mean_difference": 0.138, "mean_absolute_difference_as_percent_of_the_mean_size": 4.4, "mean_absolute_difference_in_changes_between_members_as_percent_of_their_mean_size": 5.9}}}]}